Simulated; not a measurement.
{"material": "P4₂/mnm SnO₂(110) on P4₂/mnm GeO₂(100)", "family": "junctions of semiconductors and insulators", "design": {"substrate": "GeO2", "film": "SnO2", "fit": 1}, "method": "One abrupt interface between two stoichiometric slabs in vacuum, at 0 K, with the film strained to the substrate. Each crystal was relaxed beforehand in r²SCAN+rVV10 in VASP. The learned potential PET-MAD ranked its faces and endings, and with D3 chose the arrangement, and but for a ferromagnet set the film's thinning and inner displacements and each slab's far face, which DFT holds as they are. r²SCAN+rVV10 in our DFT code (PAW, 480 eV, dipole correction) relaxed up to 6 Å on each side of the interface, and the same atoms of each slab alone, for up to three pairs of endings. The values are those of the pair with the highest work of separation less what its two cuts cost in the potential. Band edges are those of the unstrained bulk crystals in HSE06, plus any spin–orbit shift from r²SCAN in VASP, lined up by the atoms' potentials in each slab's middle, and followed to the interface along any field there.", "check_against_measurements": {"summary": "The valence offsets were compared with published measurements on 103 pairs, whatever face was measured, and the conduction offsets on 40, many of them derived from measured gaps. They were 0.91 and 0.93 eV off (root mean square). Half of the valence offsets were within 0.38 eV, but 19 missed by over 1 eV, and the worst by 3.9 eV. Sorted afterwards, those with a face that is said to be made neutral by a partly filled plane, or with a warning of a field, did no better than predicting no change, and those with a gap of over 6 eV were about 1.2 eV off. The work and the dipole are unchecked. About a fifth of the library was added after this comparison: most of its magnets, ordered alloys and semimetals, every crystal of over 24 atoms, and those with Pr, Nd or a noble gas.", "properties": {"valence offset": {"bar": "missed, with a mean error in a change of 0.92 eV, against a bar of 0.35 and 1.76 for predicting no change", "least_change_taken_as_resolved": "0.95 eV"}, "conduction offset": {"bar": "missed, with a mean error in a change of 0.70 eV, against a bar of 0.35 and 1.42 for predicting no change", "least_change_taken_as_resolved": "0.95 eV"}}}, "warnings": ["Nothing tests whether the two crystals would react, or whether this interface could be grown. Other faces, endings or oxygen contents can give very different values."], "caution": "Some of these results are doubtful; see the notes after them.", "substrate": {"formula": "GeO2", "space_group": "P4_2/mnm", "lattice_lengths_A": [4.4, 4.4, 2.875], "face": "(100)", "cells_in_the_ending": 1, "outer_planes_before_relaxing": "O, Ge at 0.9 Å, O at 1.7 Å, O at 2.2 Å", "hse06_gap_eV": 3.75, "spin_orbit_coupling_included": true, "bare_ionisation_energy_eV": 9.57, "bare_electron_affinity_eV": 5.82}, "film": {"formula": "SnO2", "space_group": "P4_2/mnm", "lattice_lengths_A": [4.752, 4.752, 3.205], "face": "(110)", "cells_in_the_ending": 1, "outer_planes_before_relaxing": "O, Sn₂O₂ at 1.3 Å, O at 2.6 Å", "hse06_gap_eV": 2.85, "spin_orbit_coupling_included": true, "bare_ionisation_energy_eV": 9.16, "bare_electron_affinity_eV": 6.3}, "fit": "3 cells of SnO₂(110) on 5 of GeO₂(100), with [1-11] along [012], in 63.2 Å² and 228 atoms; the film is strained by +0.9% and −3.0% in the plane and +0.0% along its normal", "values": {"valence_offset_eV": 0.04, "conduction_offset_eV": -0.86, "work_of_separation_J_per_m2": 1.39, "shortest_distance_across_A": 1.83, "interface_dipole_eV": -0.38, "alignment": "between types I and II, as the two valence edges are nearly level"}, "standard_errors": {}, "definitions": {"valence_offset_eV": "The film's valence edge less the substrate's.", "conduction_offset_eV": "The film's conduction edge less the substrate's.", "work_of_separation_J_per_m2": "The energy to part the interface into two relaxed slabs, with the film still strained.", "shortest_distance_across_A": "The shortest distance between an atom of the substrate and one of the film.", "interface_dipole_eV": "How far joining raises the film's levels against the substrate's, from where a common vacuum level puts them."}, "search": ["the learned potential PET-MAD, with D3's dispersion, relaxed 32 placings, and has a work of separation of 1.22 J/m² for this one", "GeO₂ ends, before relaxing and in one cell of its face, in O, Ge at 0.9 Å, O at 1.7 Å, O at 2.2 Å", "SnO₂ ends, before relaxing and in one cell of its face, in O, Sn₂O₂ at 1.3 Å, O at 2.6 Å"], "other_endings": [], "bonding": "shortest distance across 1.83 Å (O–Ge, the film's atom first); contacts within 1.17 times their covalent radii and 0.7 Å of both atoms' shortest: O–Ge 4.7 per nm² at 1.83–1.95 Å, Sn–O 6.3 per nm² at 2.11–2.29 Å", "structure": {"cell_A": [[-5.751, 4.4, 0.0], [-2.875, -8.799, 0.0], [0.0, 0.0, 51.2]], "symbols": "O Ge O O Ge O O Ge O O Ge O O Ge O O Ge O O Ge O O Ge O O Ge O O Ge O O Ge O O Ge O O Ge O O Ge O O Ge O O Ge O O Ge O O Ge O O Ge O O Ge O O Ge O O Ge O O Ge O O Ge O O Ge O O Ge O O Ge O O Ge O O Ge O O Ge O O Ge O O Ge O O Ge O O Ge O O Ge O O Ge O O Ge O O Ge O O Ge O O Ge O O Sn Sn O O O O Sn Sn O O O O Sn Sn O O O O Sn Sn O O O O Sn Sn O O O O Sn Sn O O O O Sn Sn O O O O Sn Sn O O O O Sn Sn O O O O Sn Sn O O O O Sn Sn O O O O Sn Sn O O O O Sn Sn O O O O Sn Sn O O O O Sn Sn O O O O Sn Sn O O O O Sn Sn O O O O Sn Sn O O O", "substrate_atoms": 120, "positions_from_the_learned_potential_A": [[-5.75, -2.8, 6.86], [-4.31, -2.27, 7.83], [-5.75, -1.2, 8.6], [-4.31, -3.48, 9.22], [-5.75, -4.4, 10.03], [-4.31, -0.85, 10.88], [-5.75, -3.05, 11.38], [-4.31, -2.2, 12.23], [-5.75, -1.34, 13.09], [-4.31, -3.54, 13.58], [-5.75, -4.4, 14.43], [-4.31, -0.86, 15.29], [-5.75, -3.06, 15.78], [-4.31, -2.2, 16.63], [-5.75, -1.34, 17.49], [-4.31, -3.54, 17.98], [-5.75, -4.4, 18.83], [-4.32, -0.88, 19.68], [-5.78, -3.08, 20.2], [-4.32, -2.27, 20.99], [-5.74, -1.35, 21.85], [-4.33, -3.47, 22.45], [-5.78, -4.37, 23.38], [-4.25, -0.68, 24.09], [-5.75, 1.6, 6.86], [-4.31, 2.12, 7.83], [-5.75, 3.2, 8.6], [-4.31, 0.92, 9.22], [-5.75, 0.0, 10.03], [-7.19, -5.25, 10.88], [-5.75, 1.34, 11.38], [-4.31, 2.2, 12.23], [-5.75, 3.06, 13.09], [-4.31, 0.86, 13.58], [-5.75, -0.0, 14.43], [-7.19, -5.26, 15.29], [-5.75, 1.34, 15.78], [-4.31, 2.2, 16.63], [-5.75, 3.06, 17.49], [-4.31, 0.86, 17.98], [-5.75, -0.0, 18.83], [-7.19, -5.24, 19.68], [-5.71, 1.35, 20.18], [-4.29, 2.27, 21.05], [-5.77, 3.12, 21.84], [-4.31, 0.96, 22.43], [-5.73, -0.08, 23.1], [-7.16, -5.41, 24.0], [-2.88, -2.8, 6.86], [-1.44, -2.27, 7.83], [-2.88, -1.2, 8.6], [-1.44, -3.48, 9.22], [-2.88, -4.4, 10.03], [-1.44, -0.85, 10.88], [-2.88, -3.05, 11.38], [-1.44, -2.2, 12.23], [-2.88, -1.34, 13.09], [-1.44, -3.54, 13.58], [-2.88, -4.4, 14.43], [-1.44, -0.86, 15.29], [-2.88, -3.06, 15.78], [-1.44, -2.2, 16.63], [-2.88, -1.34, 17.49], [-1.44, -3.54, 17.98], [-2.88, -4.4, 18.83], [-1.44, -0.86, 19.67], [-2.87, -3.08, 20.17], [-1.4, -2.21, 20.98], [-2.89, -1.35, 21.78], [-1.38, -3.45, 22.37], [-2.86, -4.24, 23.35], [-1.59, -0.84, 24.06], [-2.88, 1.6, 6.86], [-4.31, -6.67, 7.83], [-5.75, -5.6, 8.6], [-1.44, 0.92, 9.22], [-2.88, 0.0, 10.03], [-4.31, -5.25, 10.88], [-2.88, 1.34, 11.38], [-4.31, -6.6, 12.23], [-5.75, -5.74, 13.09], [-1.44, 0.86, 13.58], [-2.88, -0.0, 14.43], [-4.31, -5.26, 15.29], [-2.88, 1.34, 15.78], [-4.31, -6.6, 16.63], [-5.75, -5.74, 17.49], [-1.44, 0.86, 17.98], [-2.88, -0.0, 18.83], [-4.31, -5.25, 19.69], [-2.87, 1.34, 20.22], [-4.31, -6.54, 21.1], [-5.73, -5.66, 21.87], [-1.46, 0.95, 22.48], [-2.87, -0.09, 23.04], [-4.3, -5.22, 24.19], [-2.88, -7.2, 6.86], [-7.19, -2.27, 7.83], [-2.88, -5.6, 8.6], [-7.19, -3.48, 9.22], [-2.88, -8.8, 10.03], [-7.19, -0.85, 10.88], [-2.88, -7.45, 11.38], [-7.19, -2.2, 12.23], [-2.88, -5.74, 13.09], [-7.19, -3.54, 13.58], [0.0, 0.0, 14.43], [-7.19, -0.86, 15.29], [-2.88, -7.46, 15.78], [-7.19, -2.2, 16.63], [-2.88, -5.74, 17.49], [-7.19, -3.54, 17.98], [0.0, 0.0, 18.83], [-7.19, -0.86, 19.7], [-2.9, -7.45, 20.22], [-7.23, -2.21, 21.08], [-2.86, -5.67, 21.94], [-7.21, -3.45, 22.49], [-5.72, 4.33, 23.32], [-7.06, -0.57, 24.2], [-1.53, -4.1, 44.34], [-5.83, -2.66, 42.88], [-2.96, -4.86, 43.18], [-6.73, -4.48, 43.12], [-7.81, -2.31, 43.2], [-1.51, -4.15, 41.72], [-5.84, -2.64, 40.9], [-4.39, -5.59, 39.68], [-7.27, -3.39, 39.58], [-2.39, -6.0, 39.61], [-6.4, -5.19, 39.64], [-5.83, -2.66, 38.33], [-4.39, -5.59, 37.58], [-5.83, -2.66, 36.28], [-5.83, -6.32, 36.28], [-6.71, -4.52, 36.28], [-7.83, -2.26, 36.28], [-4.4, -5.59, 34.97], [-5.83, -2.66, 34.22], [-4.4, -5.59, 32.92], [-7.27, -3.39, 32.92], [-2.39, -5.99, 32.92], [-6.4, -5.19, 32.92], [-5.83, -2.66, 31.61], [-4.39, -5.59, 30.87], [-5.82, -2.65, 29.54], [-5.83, -6.33, 29.62], [-6.7, -4.51, 29.52], [-7.82, -2.26, 29.58], [-4.37, -5.8, 28.31], [-5.84, -2.48, 27.48], [-4.42, -5.55, 26.27], [-7.23, -3.31, 26.29], [-2.42, -5.9, 26.36], [-6.42, -5.2, 26.54], [-5.79, -3.06, 24.82], [-4.41, -5.56, 44.34], [-2.96, -8.52, 42.88], [-5.83, -6.33, 43.18], [-0.98, -1.55, 43.12], [-2.06, 0.62, 43.2], [-4.38, -5.62, 41.72], [-2.97, -8.51, 40.9], [-4.39, 1.74, 39.68], [-1.52, -0.46, 39.58], [-2.39, 1.34, 39.61], [-6.4, 2.15, 39.64], [-2.96, -8.52, 38.33], [-4.39, 1.74, 37.58], [-2.96, -8.52, 36.28], [-5.83, 1.01, 36.28], [-0.96, -1.59, 36.28], [-2.08, 0.67, 36.28], [-4.4, 1.74, 34.97], [-2.96, -8.52, 34.22], [-4.4, 1.74, 32.92], [-1.52, -0.46, 32.92], [-2.39, 1.34, 32.92], [-6.4, 2.14, 32.92], [-2.96, -8.52, 31.61], [-4.39, 1.74, 30.87], [-2.96, -8.51, 29.56], [-5.83, 0.99, 29.61], [-0.95, -1.59, 29.48], [-2.1, 0.63, 29.57], [-4.36, 1.67, 28.35], [-3.0, -8.44, 27.51], [-4.4, 1.74, 26.37], [-1.41, -0.34, 26.11], [-2.5, 1.38, 25.84], [-6.31, 2.22, 26.13], [-2.95, -7.99, 24.94], [-4.41, 1.77, 44.34], [-2.96, -1.19, 42.88], [-5.83, 1.01, 43.18], [-3.85, -3.01, 43.12], [-4.93, -0.85, 43.2], [-4.38, 1.72, 41.72], [-2.97, -1.18, 40.9], [-1.52, -4.13, 39.68], [-4.4, -1.92, 39.58], [-5.26, -0.13, 39.61], [-3.53, -3.72, 39.64], [-2.96, -1.19, 38.33], [-1.52, -4.12, 37.58], [-2.96, -1.19, 36.28], [-2.96, -4.86, 36.28], [-3.83, -3.06, 36.28], [-4.96, -0.79, 36.28], [-1.52, -4.12, 34.97], [-2.96, -1.19, 34.22], [-1.52, -4.13, 32.92], [-4.39, -1.93, 32.92], [-5.27, -0.12, 32.92], [-3.52, -3.73, 32.92], [-2.96, -1.19, 31.61], [-1.52, -4.12, 30.87], [-2.94, -1.21, 29.51], [-2.96, -4.86, 29.5], [-3.82, -3.06, 29.57], [-4.92, -0.8, 29.56], [-1.48, -4.08, 28.29], [-2.93, -1.13, 27.2], [-1.64, -4.01, 26.22], [-4.37, -2.02, 25.95], [-5.32, -0.1, 26.26], [-3.67, -3.75, 26.84], [-2.8, -3.01, 24.71]], "relaxed_positions_A": [[-5.75, -2.8, 6.86], [-4.31, -2.27, 7.83], [-5.75, -1.2, 8.6], [-4.31, -3.48, 9.22], [-5.75, -4.4, 10.03], [-4.31, -0.85, 10.88], [-5.75, -3.05, 11.38], [-4.31, -2.2, 12.23], [-5.75, -1.34, 13.09], [-4.31, -3.54, 13.58], [-5.75, -4.4, 14.43], [-4.31, -0.86, 15.29], [-5.75, -3.06, 15.78], [-4.31, -2.2, 16.63], [-5.75, -1.34, 17.49], [-4.31, -3.54, 17.98], [-5.75, -4.4, 18.83], [-4.32, -0.88, 19.67], [-5.78, -3.07, 20.19], [-4.32, -2.27, 20.99], [-5.74, -1.35, 21.84], [-4.33, -3.48, 22.44], [-5.77, -4.38, 23.37], [-4.26, -0.7, 24.08], [-5.75, 1.6, 6.86], [-4.31, 2.12, 7.83], [-5.75, 3.2, 8.6], [-4.31, 0.92, 9.22], [-5.75, 0.0, 10.03], [-7.19, -5.25, 10.88], [-5.75, 1.34, 11.38], [-4.31, 2.2, 12.23], [-5.75, 3.06, 13.09], [-4.31, 0.86, 13.58], [-5.75, 0.0, 14.43], [-7.19, -5.26, 15.29], [-5.75, 1.34, 15.78], [-4.31, 2.2, 16.63], [-5.75, 3.06, 17.49], [-4.31, 0.86, 17.98], [-5.75, 0.0, 18.83], [-7.19, -5.25, 19.67], [-5.72, 1.35, 20.17], [-4.29, 2.27, 21.04], [-5.78, 3.13, 21.83], [-4.32, 0.96, 22.42], [-5.73, -0.08, 23.1], [-7.16, -5.41, 24.0], [-2.88, -2.8, 6.86], [-1.44, -2.27, 7.83], [-2.88, -1.2, 8.6], [-1.44, -3.48, 9.22], [-2.88, -4.4, 10.03], [-1.44, -0.85, 10.88], [-2.88, -3.05, 11.38], [-1.44, -2.2, 12.23], [-2.88, -1.34, 13.09], [-1.44, -3.54, 13.58], [-2.88, -4.4, 14.43], [-1.44, -0.86, 15.29], [-2.88, -3.06, 15.78], [-1.44, -2.2, 16.63], [-2.88, -1.34, 17.49], [-1.44, -3.54, 17.98], [-2.88, -4.4, 18.83], [-1.43, -0.87, 19.66], [-2.87, -3.08, 20.16], [-1.41, -2.21, 20.98], [-2.89, -1.35, 21.78], [-1.39, -3.46, 22.36], [-2.86, -4.24, 23.34], [-1.59, -0.84, 24.05], [-2.88, 1.6, 6.86], [-4.31, -6.67, 7.83], [-5.75, -5.6, 8.6], [-1.44, 0.92, 9.22], [-2.88, 0.0, 10.03], [-4.31, -5.25, 10.88], [-2.88, 1.34, 11.38], [-4.31, -6.6, 12.23], [-5.75, -5.74, 13.09], [-1.44, 0.86, 13.58], [-2.88, 0.0, 14.43], [-4.31, -5.26, 15.29], [-2.88, 1.34, 15.78], [-4.31, -6.6, 16.63], [-5.75, -5.74, 17.49], [-1.44, 0.86, 17.98], [-2.88, 0.0, 18.83], [-4.31, -5.25, 19.68], [-2.87, 1.34, 20.21], [-4.31, -6.55, 21.09], [-5.74, -5.66, 21.86], [-1.46, 0.94, 22.47], [-2.87, -0.09, 23.04], [-4.3, -5.22, 24.18], [-2.88, -7.2, 6.86], [-7.19, -2.27, 7.83], [-2.88, -5.6, 8.6], [-7.19, -3.48, 9.22], [-2.88, -8.8, 10.03], [-7.19, -0.85, 10.88], [-2.88, -7.45, 11.38], [-7.19, -2.2, 12.23], [-2.88, -5.74, 13.09], [-7.19, -3.54, 13.58], [0.0, 0.0, 14.43], [-7.19, -0.86, 15.29], [-2.88, -7.46, 15.78], [-7.19, -2.2, 16.63], [-2.88, -5.74, 17.49], [-7.19, -3.54, 17.98], [0.0, 0.0, 18.83], [-7.19, -0.86, 19.69], [-2.89, -7.45, 20.22], [-7.23, -2.21, 21.07], [-2.86, -5.67, 21.94], [-7.2, -3.46, 22.49], [-5.72, 4.33, 23.31], [-7.06, -0.58, 24.19], [-1.53, -4.1, 44.32], [-5.83, -2.66, 42.86], [-2.96, -4.86, 43.17], [-6.73, -4.48, 43.1], [-7.81, -2.32, 43.19], [-1.51, -4.15, 41.71], [-5.84, -2.64, 40.88], [-4.39, -5.6, 39.66], [-7.27, -3.39, 39.56], [-2.39, -6.0, 39.6], [-6.4, -5.19, 39.62], [-5.83, -2.66, 38.31], [-4.39, -5.59, 37.57], [-5.83, -2.66, 36.26], [-5.83, -6.33, 36.26], [-6.71, -4.53, 36.26], [-7.83, -2.26, 36.26], [-4.39, -5.59, 34.95], [-5.83, -2.66, 34.21], [-4.39, -5.59, 32.9], [-7.27, -3.39, 32.9], [-2.39, -5.99, 32.9], [-6.4, -5.19, 32.9], [-5.83, -2.66, 31.59], [-4.39, -5.59, 30.85], [-5.82, -2.64, 29.52], [-5.83, -6.33, 29.6], [-6.7, -4.51, 29.5], [-7.82, -2.26, 29.57], [-4.38, -5.8, 28.3], [-5.84, -2.48, 27.47], [-4.42, -5.55, 26.26], [-7.23, -3.31, 26.29], [-2.42, -5.9, 26.35], [-6.42, -5.19, 26.54], [-5.79, -3.07, 24.82], [-4.41, -5.56, 44.32], [-2.96, -8.53, 42.86], [-5.83, -6.33, 43.17], [-0.98, -1.55, 43.1], [-2.06, 0.62, 43.19], [-4.38, -5.62, 41.71], [-2.97, -8.51, 40.88], [-4.39, 1.74, 39.66], [-1.52, -0.46, 39.56], [-2.39, 1.34, 39.6], [-6.4, 2.15, 39.62], [-2.96, -8.52, 38.31], [-4.39, 1.74, 37.57], [-2.96, -8.53, 36.26], [-5.83, 1.01, 36.26], [-0.96, -1.59, 36.26], [-2.08, 0.67, 36.26], [-4.39, 1.74, 34.95], [-2.96, -8.53, 34.21], [-4.39, 1.74, 32.9], [-1.52, -0.46, 32.9], [-2.39, 1.34, 32.9], [-6.4, 2.14, 32.9], [-2.96, -8.52, 31.59], [-4.39, 1.74, 30.85], [-2.97, -8.51, 29.55], [-5.83, 0.99, 29.59], [-0.95, -1.59, 29.47], [-2.11, 0.63, 29.55], [-4.36, 1.68, 28.32], [-3.0, -8.45, 27.5], [-4.4, 1.75, 26.35], [-1.41, -0.34, 26.1], [-2.49, 1.38, 25.83], [-6.31, 2.22, 26.12], [-2.94, -8.0, 24.93], [-4.41, 1.77, 44.32], [-2.96, -1.19, 42.86], [-5.83, 1.0, 43.17], [-3.85, -3.01, 43.1], [-4.93, -0.85, 43.19], [-4.38, 1.72, 41.71], [-2.97, -1.18, 40.88], [-1.52, -4.13, 39.66], [-4.4, -1.93, 39.56], [-5.26, -0.13, 39.6], [-3.53, -3.72, 39.62], [-2.96, -1.19, 38.31], [-1.52, -4.13, 37.57], [-2.96, -1.19, 36.26], [-2.96, -4.86, 36.26], [-3.83, -3.06, 36.26], [-4.96, -0.79, 36.26], [-1.52, -4.13, 34.95], [-2.96, -1.19, 34.21], [-1.52, -4.13, 32.9], [-4.39, -1.93, 32.9], [-5.27, -0.13, 32.9], [-3.52, -3.73, 32.9], [-2.96, -1.19, 31.59], [-1.52, -4.13, 30.85], [-2.94, -1.21, 29.49], [-2.96, -4.86, 29.48], [-3.82, -3.06, 29.56], [-4.92, -0.8, 29.54], [-1.48, -4.07, 28.27], [-2.93, -1.13, 27.19], [-1.63, -4.01, 26.21], [-4.37, -2.02, 25.94], [-5.31, -0.1, 26.26], [-3.67, -3.74, 26.83], [-2.8, -3.01, 24.7]], "largest_force_eV_per_A": 0.174}, "notes_on_the_results": {"warnings": ["The interface has rearranged, moving an atom of O in SnO₂ by 1.8 Å. The work includes that, and another search could end elsewhere."]}, "run_times": ["structure search with the learned potential PET-MAD and D3 (228 atoms): 934 s on 16 vCPUs (AMD EPYC).", "r²SCAN+rVV10 potentials and edges of a bulk crystal in our DFT code, 2 runs (6 atoms): 4 to 6 s each on 16 vCPUs (AMD EPYC, Intel Xeon).", "HSE06 band edges of a bulk crystal in our DFT code, 2 runs (6 atoms): 5 s each on 16 vCPUs (AMD EPYC).", "r²SCAN+rVV10 relaxation of a slab in our DFT code, 3 runs (108 to 228 atoms): 57 to 627 s each on 16 vCPUs (AMD EPYC, Intel Xeon).", "r²SCAN+rVV10 single point of a slab in our DFT code (228 atoms): 196 s on 60 vCPUs (AMD EPYC).", "r²SCAN+rVV10 single point of a slab in our DFT code, 2 runs (108 to 120 atoms): 101 to 103 s each on 16 vCPUs (AMD EPYC, Intel Xeon)."]}